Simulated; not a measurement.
{"formula": "Mg5Ir2", "space_group": "P6_3/mmc", "property": "Bader charges", "method": {"name": "r²SCAN, with Bader's analysis of the density", "program": "our DFT code", "known_error": "In our tests on over 100 crystals, our DFT code's and VASP's mean charges of an element differed by 0.01 e in the median, and by about 0.3 e at most, in perchlorates, where our DFT code's match a calculation with all the electrons."}, "notes": ["Sites are numbered by element in the order of the structure's list, and are given only where an element's atoms differ by 0.05 e or more.", "A Bader charge is not an oxidation state: in a salt it's usually smaller, and in an alloy it also counts how the atoms share the space.", "Our own script averages the atoms' charges, and gives any maximum of the density on a bond between two like atoms of a non-metal or metalloid to those atoms.", "Electrons between the atoms, as in an electride, count as an atom's unless the density has a maximum there.", "The values leave out spin–orbit coupling."], "values": {"mean_charges_e": {"Mg": 1.5, "Ir": -3.75}, "charges_of_unlike_sites_e": {"Mg1": 1.56, "Mg2": 1.47, "Mg3": 1.51, "Ir1": -3.82, "Ir2": -3.73}, "mean_basin_volumes_Å3": {"Mg": 6.9, "Ir": 45.7}}, "structure": {"cell": {"a": 8.528, "c": 7.997}, "sites": [["Mg", "2a", 0, 0, 0], ["Mg", "6h", 0.5387, 0.0774, 0.25], ["Mg", "12k", 0.1902, 0.3804, 0.0646], ["Ir", "2c", "1/3", "2/3", 0.25], ["Ir", "6h", 0.8792, 0.7584, 0.25]], "relaxed_in": "r²SCAN", "starting_structure": "a guess, made by putting other elements into another crystal's structure, and relaxing or resizing it with learned potentials"}, "ground_state": {"method": "r²SCAN", "program": "our DFT code", "energy_above_hull_meV_per_atom": 8, "magnetic_order": "none"}, "run_times": {"this_property": ["Our DFT code, r²SCAN single point with Bader charges (28 atoms, 252 k-points): 31 s on 16 vCPUs (Intel Xeon)."]}}